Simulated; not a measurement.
{"material": "I-42m Ag₂ZnSnS₄(001) on P4₂/nmc HfO₂(001)", "family": "junctions of semiconductors and insulators", "design": {"substrate": "HfO2 P4_2/nmc", "film": "Ag2ZnSnS4", "fit": 1}, "method": "One abrupt interface between two stoichiometric slabs in vacuum, at 0 K, with the film strained to the substrate. Indices are on the axes of each space group's standard setting. Each crystal was relaxed beforehand in r²SCAN+rVV10 in VASP. The learned potential PET-MAD ranked its faces and endings, and with D3 chose the arrangement, and but for magnetic metals and some other magnets set the film's thinning and inner displacements and each slab's far face, which DFT holds as they are. r²SCAN+rVV10 in our DFT code (PAW, 480 eV, dipole correction) relaxed up to 6 Å on each side of the interface, and the same atoms of each slab alone, for up to three pairs of endings. The values are those of the pair with the highest work of separation less the cost of its two cuts, which is the potential's less what the bare slabs gain in DFT. Band edges are those of the unstrained bulk crystals in HSE06, plus any spin–orbit shift from r²SCAN in VASP, lined up by the atoms' potentials in each slab's middle, and followed to the interface along any field there.", "check_against_measurements": {"summary": "The valence offsets were compared with published measurements on 103 pairs, whatever face was measured, and the conduction offsets on 40, many of them derived from measured gaps. They were 0.91 and 0.93 eV off (root mean square). Half of the valence offsets were within 0.38 eV, but 19 missed by over 1 eV, and the worst by 3.9 eV. Sorted afterwards, those with a face that is said to be made neutral by a partly filled plane, or with a warning of a field, did no better than predicting no change, and those with a gap of over 6 eV were about 1.2 eV off. The work and the dipole are unchecked. About a fifth of the library was added after this comparison: most of its magnets, ordered alloys and semimetals, every crystal of over 24 atoms, and those with Pr, Nd or a noble gas.", "properties": {"valence offset": {"bar": "missed, with a mean error in a change of 0.92 eV, against a bar of 0.35 and 1.76 for predicting no change", "least_change_taken_as_resolved": "0.95 eV"}, "conduction offset": {"bar": "missed, with a mean error in a change of 0.70 eV, against a bar of 0.35 and 1.42 for predicting no change", "least_change_taken_as_resolved": "0.95 eV"}}}, "warnings": ["Nothing tests how far the two crystals would react in time, or whether this interface could be grown. Other faces, endings or oxygen contents can give very different values."], "caution": "Some of these results are doubtful; see the notes after them.", "substrate": {"formula": "HfO2", "space_group": "P4_2/nmc", "lattice_lengths_A": [3.564, 3.564, 5.152], "face": "(001)", "cells_in_the_ending": 1, "outer_planes_before_relaxing": "O, Hf at 1.0 Å, O at 2.1 Å, O at 2.6 Å", "on_the_relaxed_bare_face": "each element's outermost atom lies at a depth of 0.0 Å for O and 0.9 Å for Hf", "hse06_gap_eV": 6.3, "r2scan_rvv10_gap_without_spin_orbit_coupling_eV": 5.16, "spin_orbit_coupling_included": true, "bare_ionisation_energy_eV": 9.07, "bare_electron_affinity_eV": 2.77}, "film": {"formula": "Ag2ZnSnS4", "space_group": "I-42m", "lattice_lengths_A": [5.451, 5.451, 12.152], "face": "(001)", "cells_in_the_ending": 1, "outer_planes_before_relaxing": "Ag, S₂ at 1.6 Å (the cut goes through a plane of Ag₂, and leaves it partly filled, with Ag)", "on_the_relaxed_bare_face": "each element's outermost atom lies at a depth of 0.0 Å for Ag, 0.4 Å for S, 1.7 Å for Zn and 1.8 Å for Sn", "note": "The lattice lengths are the unstrained crystal's, and the bare levels the strained film's.", "hse06_gap_eV": 1.32, "r2scan_rvv10_gap_without_spin_orbit_coupling_eV": 0.64, "spin_orbit_coupling_included": true, "bare_ionisation_energy_eV": 5.69, "bare_electron_affinity_eV": 4.37}, "fit": "2 cells of Ag₂ZnSnS₄(001) on 5 of HfO₂(001), with [1-10] along [120], in 63.5 Å² and 169 atoms; the film is strained by +3.4% and +3.4% in the plane and −4.5% along its normal", "values": {"valence_offset_eV": 3.6, "conduction_offset_eV": -1.38, "work_of_separation_J_per_m2": 0.36, "shortest_distance_across_A": 2.49, "interface_dipole_eV": 0.22, "alignment": "straddling (type I), with the lower conduction edge in Ag₂ZnSnS₄ and the higher valence edge in Ag₂ZnSnS₄"}, "standard_errors": {}, "definitions": {"valence_offset_eV": "The film's valence edge less the substrate's.", "conduction_offset_eV": "The film's conduction edge less the substrate's.", "work_of_separation_J_per_m2": "The energy to part the interface into two relaxed slabs, with the film still strained.", "shortest_distance_across_A": "The shortest distance between an atom of the substrate and one of the film.", "interface_dipole_eV": "How far joining raises the film's levels against the substrate's, from where a common vacuum level puts them."}, "search": ["the learned potential PET-MAD, with D3's dispersion, relaxed 32 placings, and has a work of separation of 0.39 J/m² for this one", "HfO₂ ends, before relaxing and in one cell of its face, in O, Hf at 1.0 Å, O at 2.1 Å, O at 2.6 Å", "Ag₂ZnSnS₄ ends, before relaxing and in one cell of its face, in Ag, S₂ at 1.6 Å (the cut goes through a plane of Ag₂, and leaves it partly filled, with Ag)"], "other_endings": [], "bonding": "shortest distance across 2.49 Å (Ag–O, the film's atom first); contacts within 1.17 times their covalent radii and 0.7 Å of both atoms' shortest: none", "structure": {"cell_A": [[3.564, 7.128, 0.0], [-7.128, 3.564, 0.0], [0.0, 0.0, 56.0]], "symbols": "O Hf O O Hf O O Hf O O Hf O O Hf O O Hf O O Hf O O Hf O O Hf O O Hf O O Hf O O Hf O O Hf O O Hf O O Hf O O Hf O O Hf O O Hf O O Hf O O Hf O O Hf O O Hf O O Hf O O Hf O O Hf O O Hf O O Hf O O Hf O O Hf O O Hf O O Hf O O Hf O O Hf O O Hf O O Hf O Ag S S Zn Sn S S Ag Ag S S Zn Sn S S Ag Ag S S Zn Sn S S Ag Ag S S Zn Sn S S Ag Ag S S Zn Sn S S Ag Ag S S Zn Sn S S Ag Ag S S Zn Sn S S Ag Ag S S Zn Sn S S Ag", "substrate_atoms": 105, "positions_from_the_learned_potential_A": [[-1.81, 3.57, 7.53], [-1.8, 5.35, 8.48], [-3.59, 5.36, 9.41], [-1.8, 3.57, 10.14], [-3.59, 3.56, 11.12], [-3.57, 5.35, 12.11], [-1.78, 3.56, 12.71], [-1.78, 5.35, 13.73], [-3.56, 5.35, 14.76], [-1.78, 3.56, 15.26], [-3.56, 3.56, 16.3], [-3.56, 5.35, 17.34], [-1.78, 3.56, 17.84], [-1.78, 5.35, 18.88], [-3.56, 5.32, 19.9], [-1.77, 3.55, 20.5], [-3.57, 3.56, 21.47], [-3.57, 5.35, 22.46], [-1.7, 3.6, 23.23], [-1.62, 5.36, 24.19], [-3.45, 5.35, 25.08], [-1.81, 7.14, 7.53], [-1.8, 8.92, 8.48], [-3.59, 8.92, 9.41], [-1.8, 7.14, 10.14], [-3.59, 7.13, 11.12], [-3.57, 8.91, 12.11], [-1.78, 7.13, 12.71], [-1.78, 8.91, 13.73], [-3.56, 8.91, 14.76], [-1.78, 7.13, 15.26], [-3.56, 7.13, 16.3], [-3.56, 8.91, 17.34], [-1.78, 7.13, 17.84], [-1.78, 8.91, 18.88], [-3.57, 8.89, 19.91], [-1.78, 7.11, 20.49], [-3.57, 7.13, 21.47], [-3.4, 8.9, 22.47], [-1.68, 7.09, 23.19], [-1.69, 8.89, 24.07], [-3.4, 8.91, 25.09], [-5.37, 3.57, 7.53], [-5.37, 5.35, 8.48], [-0.02, 1.79, 9.41], [-5.37, 3.57, 10.14], [3.54, 7.13, 11.12], [-0.0, 1.78, 12.11], [-5.34, 3.56, 12.71], [-5.35, 5.35, 13.73], [0.0, 1.78, 14.76], [-5.35, 3.56, 15.26], [0.0, 0.0, 16.3], [0.0, 1.78, 17.34], [-5.35, 3.56, 17.84], [-5.35, 5.35, 18.88], [0.0, 1.75, 19.9], [-5.34, 3.54, 20.49], [-0.0, 0.0, 21.48], [0.03, 1.8, 22.46], [-5.23, 3.56, 23.19], [-5.17, 5.36, 24.08], [0.13, 1.86, 25.04], [1.76, 3.57, 7.53], [1.76, 5.35, 8.48], [-0.02, 5.36, 9.41], [1.76, 3.57, 10.14], [-0.02, 3.56, 11.12], [-0.0, 5.35, 12.11], [-5.34, 7.13, 12.71], [1.78, 5.35, 13.73], [-0.0, 5.35, 14.76], [1.78, 3.56, 15.26], [0.0, 3.56, 16.3], [-0.0, 5.35, 17.34], [1.78, 3.56, 17.84], [1.78, 5.35, 18.88], [0.0, 5.33, 19.92], [-5.35, 7.11, 20.49], [0.0, 3.59, 21.48], [0.08, 5.35, 22.5], [-5.23, 7.16, 23.2], [1.93, 5.34, 24.18], [0.15, 5.36, 25.12], [1.76, 7.14, 7.53], [-1.8, 1.79, 8.48], [-0.02, 8.92, 9.41], [1.76, 7.14, 10.14], [-0.02, 7.13, 11.12], [-0.0, 8.91, 12.11], [1.78, 7.13, 12.71], [-1.78, 1.78, 13.73], [-3.56, 1.78, 14.76], [1.78, 7.13, 15.26], [0.0, 7.13, 16.3], [-3.56, 1.78, 17.34], [1.78, 7.13, 17.84], [-1.78, 1.78, 18.88], [-0.0, 8.9, 19.9], [1.78, 7.1, 20.5], [-0.01, 7.11, 21.48], [-3.44, 1.77, 22.46], [1.95, 7.09, 23.22], [-1.65, 1.78, 24.07], [0.11, 8.81, 25.04], [2.83, 6.13, 48.47], [0.77, 7.14, 48.11], [-0.46, 3.33, 48.11], [0.16, 5.23, 46.76], [-1.62, 1.67, 46.72], [1.91, 4.38, 45.38], [-1.59, 6.08, 45.38], [-0.73, 7.9, 43.81], [2.83, 6.12, 43.81], [-0.74, 3.41, 42.25], [1.07, 7.06, 42.25], [-1.61, 1.67, 40.91], [0.17, 5.23, 40.91], [-1.66, 6.13, 39.57], [1.99, 4.32, 39.57], [2.83, 6.12, 38.01], [-0.73, 7.91, 38.01], [1.04, 6.97, 36.45], [-0.72, 3.49, 36.45], [0.17, 5.23, 35.11], [-1.61, 1.67, 35.11], [1.91, 4.35, 33.76], [-1.57, 6.1, 33.77], [-0.73, 7.9, 32.21], [2.83, 6.12, 32.2], [-0.7, 3.45, 30.66], [1.04, 7.03, 30.66], [-1.61, 1.67, 29.36], [0.16, 5.25, 29.23], [-1.73, 5.99, 27.86], [2.05, 4.51, 27.85], [0.91, 2.55, 27.2], [-2.52, 4.35, 48.47], [-4.58, 5.35, 48.11], [-2.24, 8.68, 48.11], [-5.19, 3.45, 46.76], [-3.41, 7.01, 46.72], [-3.44, 2.6, 45.38], [0.19, 0.73, 45.38], [1.05, 2.55, 43.81], [-2.52, 4.34, 43.81], [-2.53, 8.76, 42.25], [-4.28, 5.27, 42.25], [-3.39, 7.01, 40.91], [-5.18, 3.45, 40.91], [0.13, 0.79, 39.57], [-3.36, 2.54, 39.57], [-2.51, 4.34, 38.01], [1.05, 2.56, 38.01], [-4.31, 5.19, 36.45], [-2.5, 8.84, 36.45], [-5.18, 3.45, 35.11], [-3.4, 7.01, 35.11], [-3.44, 2.57, 33.76], [0.21, 0.76, 33.77], [1.05, 2.55, 32.21], [-2.52, 4.34, 32.2], [-2.53, 8.71, 30.66], [-4.28, 5.33, 30.65], [-3.41, 7.03, 29.21], [-5.17, 3.45, 29.37], [0.01, 0.5, 28.07], [-3.22, 2.84, 28.08], [-0.59, 7.93, 27.13]], "relaxed_positions_A": [[-1.81, 3.57, 7.53], [-1.8, 5.35, 8.48], [-3.59, 5.36, 9.41], [-1.8, 3.57, 10.14], [-3.59, 3.56, 11.12], [-3.57, 5.35, 12.11], [-1.78, 3.56, 12.71], [-1.78, 5.35, 13.73], [-3.56, 5.35, 14.76], [-1.78, 3.56, 15.26], [-3.56, 3.56, 16.3], [-3.56, 5.35, 17.34], [-1.78, 3.56, 17.84], [-1.78, 5.35, 18.88], [-3.56, 5.34, 19.89], [-1.78, 3.56, 20.49], [-3.57, 3.56, 21.48], [-3.56, 5.35, 22.44], [-1.71, 3.6, 23.2], [-1.64, 5.35, 24.2], [-3.47, 5.35, 25.05], [-1.81, 7.14, 7.53], [-1.8, 8.92, 8.48], [-3.59, 8.92, 9.41], [-1.8, 7.14, 10.14], [-3.59, 7.13, 11.12], [-3.57, 8.91, 12.11], [-1.78, 7.13, 12.71], [-1.78, 8.91, 13.73], [-3.56, 8.91, 14.76], [-1.78, 7.13, 15.26], [-3.56, 7.13, 16.3], [-3.56, 8.91, 17.34], [-1.78, 7.13, 17.84], [-1.78, 8.91, 18.88], [-3.57, 8.9, 19.89], [-1.78, 7.11, 20.48], [-3.57, 7.13, 21.48], [-3.41, 8.9, 22.45], [-1.67, 7.09, 23.19], [-1.68, 8.89, 24.08], [-3.39, 8.9, 25.07], [-5.37, 3.57, 7.53], [-5.37, 5.35, 8.48], [-0.02, 1.79, 9.41], [-5.37, 3.57, 10.14], [3.54, 7.13, 11.12], [-0.0, 1.78, 12.11], [-5.34, 3.56, 12.71], [-5.35, 5.35, 13.73], [0.0, 1.78, 14.76], [-5.35, 3.56, 15.26], [0.0, 0.0, 16.3], [0.0, 1.78, 17.34], [-5.35, 3.56, 17.84], [-5.35, 5.35, 18.88], [0.0, 1.76, 19.88], [-5.34, 3.55, 20.48], [0.0, -0.01, 21.49], [0.05, 1.79, 22.44], [-5.23, 3.56, 23.18], [-5.2, 5.36, 24.09], [0.1, 1.85, 25.01], [1.76, 3.57, 7.53], [1.76, 5.35, 8.48], [-0.02, 5.36, 9.41], [1.76, 3.57, 10.14], [-0.02, 3.56, 11.12], [-0.0, 5.35, 12.11], [-5.34, 7.13, 12.71], [1.78, 5.35, 13.73], [0.0, 5.35, 14.76], [1.78, 3.56, 15.26], [0.0, 3.56, 16.3], [0.0, 5.35, 17.34], [1.78, 3.56, 17.84], [1.78, 5.35, 18.88], [0.0, 5.34, 19.9], [-5.35, 7.12, 20.48], [-0.0, 3.58, 21.48], [0.08, 5.34, 22.47], [-5.23, 7.16, 23.19], [1.93, 5.34, 24.19], [0.14, 5.35, 25.09], [1.76, 7.14, 7.53], [-1.8, 1.79, 8.48], [-0.02, 8.92, 9.41], [1.76, 7.14, 10.14], [-0.02, 7.13, 11.12], [-0.0, 8.91, 12.11], [1.78, 7.13, 12.71], [-1.78, 1.78, 13.73], [-3.56, 1.78, 14.76], [1.78, 7.13, 15.26], [0.0, 7.13, 16.3], [-3.56, 1.78, 17.34], [1.78, 7.13, 17.84], [-1.78, 1.78, 18.88], [0.0, 8.9, 19.88], [1.79, 7.11, 20.49], [-0.01, 7.1, 21.48], [-3.45, 1.76, 22.44], [1.94, 7.09, 23.2], [-1.66, 1.78, 24.06], [0.13, 8.82, 25.01], [2.84, 6.15, 48.41], [0.77, 7.16, 48.06], [-0.45, 3.35, 48.06], [0.17, 5.25, 46.71], [-1.62, 1.69, 46.67], [1.91, 4.4, 45.32], [-1.59, 6.1, 45.32], [-0.73, 7.92, 43.76], [2.84, 6.14, 43.75], [-0.74, 3.43, 42.2], [1.07, 7.08, 42.2], [-1.61, 1.69, 40.85], [0.17, 5.25, 40.86], [-1.65, 6.15, 39.51], [1.99, 4.34, 39.52], [2.84, 6.14, 37.96], [-0.73, 7.92, 37.95], [1.04, 6.99, 36.4], [-0.71, 3.51, 36.39], [0.17, 5.25, 35.05], [-1.61, 1.69, 35.05], [1.91, 4.37, 33.71], [-1.57, 6.12, 33.71], [-0.73, 7.92, 32.15], [2.84, 6.14, 32.15], [-0.71, 3.46, 30.59], [1.04, 7.05, 30.59], [-1.61, 1.68, 29.28], [0.16, 5.26, 29.18], [-1.75, 5.95, 27.78], [2.07, 4.57, 27.78], [0.97, 2.56, 27.24], [-2.51, 4.37, 48.41], [-4.57, 5.37, 48.06], [-2.23, 8.7, 48.06], [-5.18, 3.47, 46.71], [-3.4, 7.03, 46.67], [-3.43, 2.62, 45.32], [0.2, 0.75, 45.32], [1.05, 2.57, 43.76], [-2.51, 4.36, 43.75], [-2.52, 8.78, 42.2], [-4.28, 5.29, 42.2], [-3.39, 7.03, 40.85], [-5.17, 3.47, 40.86], [0.13, 0.8, 39.51], [-3.35, 2.56, 39.52], [-2.51, 4.35, 37.96], [1.05, 2.58, 37.95], [-4.3, 5.21, 36.4], [-2.49, 8.86, 36.39], [-5.17, 3.47, 35.05], [-3.39, 7.03, 35.05], [-3.43, 2.59, 33.71], [0.21, 0.77, 33.71], [1.05, 2.57, 32.15], [-2.51, 4.36, 32.15], [-2.52, 8.72, 30.59], [-4.27, 5.34, 30.59], [-3.41, 7.04, 29.14], [-5.17, 3.46, 29.32], [0.02, 0.51, 27.97], [-3.23, 2.85, 27.99], [-0.64, 7.94, 27.2]], "largest_force_eV_per_A": 0.048}, "notes_on_the_results": {"known_limit": "Our DFT code often warns that a k-mesh, which is shifted off Γ, lacks the crystal's symmetry. For 107 bulk crystals with that warning, the HSE06 gaps were within 0.1 eV of VASP's. Its effect on the slabs is untested. ", "warnings": ["Ag₂ZnSnS₄'s bare levels, and so the dipole, are those of its partly filled plane, and may be far from a real surface's. So may the line-up, where the crystals hardly bond."]}, "run_times": ["structure search with the learned potential PET-MAD and D3 (169 atoms): 315 s on 16 vCPUs (AMD EPYC).", "r²SCAN+rVV10 potentials and edges of a bulk crystal in our DFT code, 2 runs (6 to 8 atoms): 4 to 5 s each on 16 vCPUs (AMD EPYC).", "HSE06 band edges of a bulk crystal in our DFT code, 2 runs (6 to 8 atoms): 7 to 12 s each on 16 vCPUs (AMD EPYC).", "r²SCAN+rVV10 relaxation of a slab in our DFT code, 3 runs (64 to 169 atoms): 57 to 664 s each on 16 vCPUs (AMD EPYC).", "r²SCAN+rVV10 single point of a slab in our DFT code, 3 runs (64 to 169 atoms): 49 to 703 s each on 16 vCPUs (AMD EPYC, Intel Xeon)."]}